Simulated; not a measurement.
{"series": "Local modes of Mg_Ti–H_i(-1) across hosts", "what_changes": "the host", "about": "These values are gathered from the members' own records, and the series may have further members that aren't given here. A pair of members is compared in the methods that have both. The methods disagree on it if two put it in opposite orders, each by more than any stated margin, and it's otherwise too close to tell if one is within that margin. Signs are counted likewise. A percentage is null where the mean size is within the margin. Agreement between methods doesn't show that they're right.", "quantities": [{"quantity": "the harmonic wavenumber of the highest local vibrational mode of the defect's light atoms and their neighbours, in cm⁻¹", "methods_and_checks": ["Plane-wave PAW DFT in VASP, by finite displacements, in cells of 64 to 224 sites. Each method relaxes the defect itself, on one fixed lattice. A mode counts as local only outside the host's phonon bands, so a defect with none may still vibrate faster than one whose mode lies in a gap between them. Another method's value is for the mode that is highest in r²SCAN, though it may not be that method's own highest. It's r²SCAN's value times their ratio, which may be from a smaller cell or fewer k-points. A small v is a vacancy. For modes of H, r²SCAN passed a check against 43 measured lines, mostly stretches, in Si, Ge, III–V and II–VI compounds and oxides. Taking the anharmonic fundamental where one is given, it was 3.3% off on average and 12% at worst, and its changes between defects in one host were 15% off, with the right sign in all 61 that were over 3%. Ten of those stretches have only a harmonic value, which was 5% too high on average. With the same anharmonic shifts, HSE06 was about 4% off (mostly too high), PBEsol 6% (mostly too low) and RPBE 3%."], "members": [{"member": "anatase TiO₂", "note": "In r²SCAN it lies 308% above the host's phonon bands. The light atom with the largest share is H (94%), which is nearest to O at 0.97 Å.", "r²SCAN": 3617.0, "HSE06": 3684.0, "PBEsol": 3462.0, "RPBE": 3551.0}, {"member": "rutile TiO₂", "note": "In r²SCAN it lies 326% above the host's phonon bands. The light atom with the largest share is H (94%), which is nearest to O at 0.97 Å and Ti at 2.37 Å.", "r²SCAN": 3553.0, "PBEsol": 3346.0, "RPBE": 3465.0}, {"member": "tetragonal SrTiO₃", "note": "In r²SCAN it lies 317% above the host's phonon bands. The light atom with the largest share is H (94%), which is nearest to O at 0.97 Å and Mg at 2.00 Å.", "r²SCAN": 3485.0, "HSE06": 3580.0, "PBEsol": 3249.0, "RPBE": 3404.0}], "agreement": {"margin": 10.0, "all methods": {"on_each_member's_sign": {"agree": 3, "disagree": 0}, "on_each_pair's_order": {"agree": 3, "disagree": 0}}, "PBEsol against r²SCAN": {"on_each_member's_sign": {"agree": 3, "disagree": 0}, "on_each_pair's_order": {"agree": 3, "disagree": 0}, "mean_difference": -199.0, "mean_absolute_difference_as_percent_of_the_mean_size": 5.6, "mean_absolute_difference_in_changes_between_members_as_percent_of_their_mean_size": 61.4}, "RPBE against r²SCAN": {"on_each_member's_sign": {"agree": 3, "disagree": 0}, "on_each_pair's_order": {"agree": 3, "disagree": 0}, "mean_difference": -78.3, "mean_absolute_difference_as_percent_of_the_mean_size": 2.2, "mean_absolute_difference_in_changes_between_members_as_percent_of_their_mean_size": 16.7}, "HSE06 against r²SCAN": {"on_each_member's_sign": {"agree": 2, "disagree": 0}, "on_each_pair's_order": {"agree": 1, "disagree": 0}, "mean_difference": 81.0, "mean_absolute_difference_as_percent_of_the_mean_size": 2.3, "mean_absolute_difference_in_changes_between_members_as_percent_of_their_mean_size": 21.2}}}]}